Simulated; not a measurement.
{"reaction": "Rh(cod)Cp + OH → Rh(cyclo[CH2CH2CHCHCH2CHCHCH])Cp + H2O", "what": "Abstraction in the gas: OH takes H from C.", "abbreviations": {"cod": "1,5-cyclooctadiene, C8H12", "Cp": "cyclopentadienyl, C5H5"}, "about": "One reaction of two uncharged molecules in the gas. The first is a precursor for atomic layer or chemical vapour deposition, a fragment of one or the product of its earlier exchanges, and the other a co-reactant, etchant, by-product or radical that it may meet. Such reactions run where doses overlap, and are only analogues of those on a surface. The reaction was listed by rule, so the same pair may react faster in another way, and its molecules may never have been made. Each is taken as a monomer, though some, such as BH3 and many of Al's, dimerise. Formulas show which atoms are joined, and no multiple bonds.", "method": {"program": "PySCF 2.15.1, in Gaussian basis sets with density fitting. Elements beyond Kr have scalar-relativistic core potentials, and lighter ones no relativity.", "search": "The learned potential OrbMol-v2 searched each molecule's shapes, conformers and spins. It sought the path from random guesses with the bonds half made, and by drawing the free molecules together, and followed each saddle down on both sides. Isomers of one complex are taken to interconvert freely.", "structures": "The lowest few forms of each molecule and the lowest path's saddles were relaxed in ωB97X-D3(BJ), in def2-TZVP with def2-SVP on C and H. So were that path's intermediates, and the reactants' complex and the deepest one where the potential binds them by over 34 kJ/mol, in one whole spin. That functional also gave the harmonic vibrations (by finite differences), the dipoles, the Mayer bond orders and the Hirshfeld charges, whose free atoms are spherical, spin-restricted Hartree–Fock ones.", "energies": "Single points on those structures in def2-TZVPD, with no counterpoise correction. ωB97M-V is the main method, and each molecule has the spin that is lowest in it. Open shells are unrestricted, and so is a singlet saddle, pair's complex or molecule with a partly filled d shell, where ωB97X-D3(BJ) finds that lower. Those states were tested for stability only in that functional, from which the others start. The d⁰ molecules of Cr, Ru and Os were tested too, unless a doubt says otherwise, but are taken as open shells only where all four functionals prefer that by 8 kJ/mol or more, since exact exchange favours it. Other singlet molecules are restricted and untested. r²SCAN has no exact exchange, and usually puts barriers too low. Spin–orbit coupling is left out, but for the levels of free O, OH and halogen atoms, which are from separate first-order PBE0 runs in our DFT code.", "thermal_terms": "Ideal gases at 1 bar, of rigid rotors with unscaled harmonic vibrations, each in one conformer. The entropy of modes under about 100 cm⁻¹ is damped by Grimme's formula. All the methods share these terms.", "rates": "Transition-state theory from the free reactants over each saddle, with Eckart's tunnelling. That is in series with their meeting, as hard spheres 5 Å across, and with the products' parting, by detailed balance with such a meeting (or for a single product, with its falling apart at kT/h). They're forward rates, in the limit of high pressure, with any complex in a steady state. An error of 10 kJ/mol changes one eightfold at 300 °C. The shared entropies' error can be tenfold too, and isn't in the spread."}, "known_errors": ["Against measurements on small molecules, ωB97M-V missed three of our five marks. Its reaction enthalpies are off by 7 kJ/mol on average (8%) in 27 cases with no transition metal, which passed, and by 20 (24%) in 14 with one, which missed. Its 16 rates of abstraction are off threefold on average, which passed. Its 12 other rates are off twentyfold, and their changes between like cases by 106%, which missed. The worst are its only two of transition metals: Ti(NMe2)4 with NH3 is ten million times too slow, for no known reason, and Fe(CO)4 with H2, which changes spin, 20,000 times too fast. Its 20 activation energies are off by 7 kJ/mol (42%), which missed. In that order CCSD(T), which lacks that Ti case, is off by 6%, 16%, elevenfold, eightfold and 21%. Four more cases have no calculated rate. Nearly all the rates are of silanes and germanes, and none is of Mo, W, Ru, Rh or Ir, nor of an exchange between centres, a silylation, an addition to an oxo or a transfer of O.", "In 47 random cases with a rate, most of them small, a separate search from other random starts gave one over ten times higher in 1 (2%), by 300,000 times, and over ten times lower in 2.", "DFT refines only the potential's lowest saddle for a stage, unless that fails. "], "molecules": {"Rh(cod)Cp": {"spin": "singlet", "reacting_bonds": ["C–H 1.10 Å, order 0.93"], "charges_e": ["Rh +0.35", "C -0.08"], "dipole_D": 0.19, "symmetry_number": 1}, "OH": {"spin": "doublet", "dipole_D": 1.75, "symmetry_number": 1}, "Rh(cyclo[CH2CH2CHCHCH2CHCHCH])Cp": {"spin": "doublet", "charges_e": ["Rh +0.35"], "dipole_D": 0.3, "symmetry_number": 1}, "H2O": {"spin": "singlet", "reacting_bonds": ["O–H 0.96 Å, order 1.00"], "dipole_D": 2.05, "symmetry_number": 2}}, "reaction_enthalpy_at_298_K_kJ_mol": {"ωB97M-V": -118.5, "PW6B95-D3(BJ)": -126.5, "PBE0-D3(BJ)": -120.4, "r²SCAN-D4": -126.5, "range": "8.0 kJ/mol, 7% of their mean size", "signs": "agree"}, "of_which_zero_point_kJ_mol": -4.0, "reaction_entropy_at_298_K_J_mol_K": 16.1, "ωB97M-V_reaction_free_energy_at_1_bar_kJ_mol": {"100 °C": -124.6, "200 °C": -126.4, "300 °C": -128.2, "400 °C": -130.1}, "paths": [{"whole_spin": "doublet", "tries": 224, "path": "The lowest found. A lower one may exist.", "stages": [{"saddle_between": "the reactants' complex and the products' complex, by descents on the potential, whose saddle is like this one", "imaginary_mode_cm-1": "1527i", "enthalpy_over_the_free_reactants_at_298_K_kJ_mol": {"ωB97M-V": -2.5, "PW6B95-D3(BJ)": -6.9, "PBE0-D3(BJ)": -1.5, "r²SCAN-D4": -22.6, "range": "21.1 kJ/mol, 252% of their mean size", "signs": "too near zero to tell"}, "of_which_zero_point_kJ_mol": -4.7, "entropy_at_298_K_J_mol_K": -145.0, "parting": ["C–H 1.34 Å, order 0.54"], "forming": ["O–H 1.27 Å, order 0.43"], "other_bonds_between_the_two": ["Rh–O 2.39 Å, order 0.38"], "charge_on_the_first_reactants_atoms_e": 0.26, "spin_on_them": 0.87, "structure_Å": "Rh 0.00 0.00 0.00; C -0.71 -1.64 -1.26; H 0.03 -2.44 -1.13; C -0.37 -0.60 -2.11; H 0.64 -0.61 -2.52; C -1.33 0.36 -2.81; H -2.28 -0.16 -3.01; H -0.90 0.60 -3.79; C -1.47 1.66 -2.02; H -1.87 2.54 -2.54; H -0.17 1.91 -1.79; C -1.80 1.54 -0.62; H -1.71 2.47 -0.04; C -2.15 0.39 0.11; H -2.35 0.58 1.17; C -2.96 -0.76 -0.50; H -3.47 -0.40 -1.40; H -3.76 -1.03 0.21; C -2.11 -2.00 -0.81; H -2.60 -2.64 -1.56; H -2.02 -2.61 0.10; C 1.97 0.44 1.16; H 2.69 1.17 0.79; C 0.83 0.70 1.96; H 0.57 1.65 2.42; C 0.16 -0.56 2.20; H -0.72 -0.70 2.83; C 0.83 -1.56 1.47; H 0.55 -2.61 1.42; C 1.91 -0.92 0.75; H 2.62 -1.42 0.10; O 1.00 1.70 -1.35; H 1.23 2.48 -0.83"}], "lowest_complexes_found": [{"what": "the reactants' complex", "enthalpy_over_the_free_reactants_at_298_K_kJ_mol": {"ωB97M-V": -66.6, "PW6B95-D3(BJ)": -69.4, "PBE0-D3(BJ)": -58.0, "r²SCAN-D4": -80.1, "range": "22.1 kJ/mol, 32% of their mean size", "signs": "agree"}, "entropy_at_298_K_J_mol_K": -139.4, "parting": ["C–H 1.10 Å, order 0.91"], "forming": ["O–H 2.49 Å, order 0.03"], "other_bonds_between_the_two": ["Rh–O 2.25 Å, order 0.66"], "charge_on_the_first_reactants_atoms_e": 0.37, "spin_on_them": 0.73}]}], "rates": {"°C": [100, 200, 300, 400], "log10_rate_constant_cm3_per_molecule_and_s": {"ωB97M-V": [-13.7, -13.6, -13.4, -13.3], "PW6B95-D3(BJ)": [-13.0, -13.0, -13.0, -12.9], "PBE0-D3(BJ)": [-13.7, -13.6, -13.5, -13.3], "r²SCAN-D4": [-10.8, -11.3, -11.5, -11.7], "range": [2.9, 2.3, 2.0, 1.6]}, "ωB97M-V_log10_chance_per_collision": [-4.5, -4.4, -4.3, -4.2], "ωB97M-V_limited_at_300_°C_by": "a saddle", "ωB97M-V_tunnelling_factor_at_the_highest_saddle": [0.79, 0.79, 0.8, 0.81]}, "run_times": ["search over shapes, conformers and spins, with the learned potential OrbMol-v2, 2 runs (30 to 31 atoms): 213 to 242 s each on 16 vCPUs (AMD EPYC).", "ωB97X-D3(BJ) relaxations and vibrations, and single points in four functionals, in PySCF, 2 runs (30 to 31 atoms): 2,997 to 3,659 s each on 16 vCPUs (AMD EPYC).", "search over shapes, conformers and spins, with the learned potential OrbMol-v2, 2 runs (2 to 3 atoms): 9 to 13 s each on 4 vCPUs (Intel Xeon).", "ωB97X-D3(BJ) relaxations and vibrations, and single points in four functionals, in PySCF, 2 runs (2 to 3 atoms): 7 to 18 s each on 4 vCPUs (AMD EPYC).", "search for a reaction's path, with the learned potential OrbMol-v2, 2 runs (33 atoms): 1,716 to 1,935 s each on 16 vCPUs (AMD EPYC).", "ωB97X-D3(BJ) saddle search and vibrations, and single points in four functionals, in PySCF (33 atoms): 4,966 s on 16 vCPUs (AMD EPYC).", "ωB97X-D3(BJ) relaxation of a complex, its vibrations, and single points in four functionals, in PySCF (33 atoms): 7,588 s on 16 vCPUs (AMD EPYC)."]}